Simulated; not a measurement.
{"series": "Thermal ALD from Ti(CH3)2Cp2 and SiCl4 and then H2", "what_changes": "the film or its face", "about": "These values are gathered from the members' own records, and the series may have further members that aren't given here. A pair of members is compared in the methods that have both. The methods disagree on it if two put it in opposite orders, each by more than any stated margin, and it's otherwise too close to tell if one is within that margin. Signs are counted likewise. A percentage is null where the mean size is within the margin. Agreement between methods doesn't show that they're right.", "quantities": [{"quantity": "the lowest temperature at which the film grows, limited or not, in K", "methods_and_checks": ["Our own mean-field simulations of thermal ALD on one face of the film, every 25 °C from 50 to 650 °C, with rate constants from plane-wave DFT: rev-vdW-DF2's structures and vibrations, and each functional's single points. Doses are 10 Pa of the precursor for 2 s and 100 Pa of each co-reactant for 10 s. optB88-vdW is close kin to rev-vdW-DF2, and RPBE has no dispersion, which can give a molecule a false barrier to landing. The model has only the film's own surface and buries free carbon only where a quantity says so, so it can miss the decomposition that ends a real window. It assumes that by-products never return, so that an uphill cycle can run, that a dose of Si or B limits itself, and that just one layer of a compound film can react in a cycle, and mixes freely. It also assumes that H and a co-reactant's own species don't crowd the precursor's, though in DFT's layers they do. Many windows rest on that, so a note gives rev-vdW-DF2's value with shared crowding where it differs. Each cycle has its own list of steps, whose choice can change a carbon-bearing precursor's growth hundreds of times, and decide whether there is any. A full layer can jam, since a step's products need their whole size in it, which can give a false lack of growth. Growth can be very sensitive to those sizes: making one residue 7% smaller cut one cycle's a hundredfold, and giving fragments that differ only in H their own sizes, in place of one, moved some onsets by over 200 K, in several functionals alike. Growth counts as the film's where it's near its composition, the precursor doesn't go on depositing with its residues, and no one foreign solid stays favoured, with over one atom a nm² of its foreign elements on the face, through all the doses (in unlimited growth, the precursor's) of the last cycle, or of most of the last ones where they swing. One usually is after some dose, so a real film may be impure. Growth doesn't count as self-limited where a longer dose of the precursor, or of a co-reactant with Al or Zn, was found to raise the deposit steeply, to several layers. All four functionals put every checked deposition from a halide, a carbonyl or RuO4 too far uphill, by about half of its enthalpy's mean size, so a lack of growth, or etching, may be false even where they agree. This model missed our pass mark against published processes (70% of each outcome right, and temperatures within 50 K, better than guessing their median and 75% in order). So did an earlier version, whose cases guided its changes. It ran at its own doses, on flat faces, and is fitted to no case, but wasn't built blind to any. Growth counted, self-limited or not, at any temperature that the paper tried, unless one foreign solid stayed favoured. The figures are rev-vdW-DF2's. Its new cases are too few for a pass. Of 6 processes that grew the metal, it grew it in 3, but all of those are just old cases with one more dose. In 6 that grew an oxide or a nitride, it grew no metal, but nothing else either. For 7 precursors, its temperatures of decomposition were a mean 219 K from the published ones (42% of the absolute temperature; +162 K with its sign), or 120 K (23%; +40 K) if their carbon can become graphite, against 85 K for guessing their median. Many of the published ones are only upper bounds, and one is disputed. On the old cases, which are no test of the changes, it grew the metal in 19 of the 24 that did (RPBE in 4, and rev-vdW-DF2 in 2 if every adsorbate crowds every other), and wrongly in 3 of the 11 that didn't. It was off by 78 K (16%; +58 K) in 18 lowest reported temperatures of growth, against 47 K for guessing, and by 267 K (50%; +255 K) in 8 of decomposition, or 126 K (24%; +37 K) with graphite, against 86 K. Temperatures outside 50 to 650 °C count as those ends, and without graphite 9 of the 15 precursors didn't decompose below 650 °C. Most of the processes that grew the metal burn the ligands of Ru, Rh or Ir, and none confirms the model's growth from a chloride, or of a silicide or an aluminide. The model also missed our pass mark on published processes for Co, Cu, Ni, Pt, W and four nitrides, with no silicide or aluminide among them. They were listed beforehand, but the model was then changed after runs on closely related cycles, and a few weren't calculated. In rev-vdW-DF2 it grew the metal in 13 of 15 that did (7 if every adsorbate crowds every other, and 4 in RPBE), though two of those were only a Cu precursor's own decomposition. The count stayed at 13 until more of nitrogen's steps were added, which made it 14, but that came after these results had been seen, so the gain is no test. It grew the metal in just 2 of 12 more that had been set aside as poorer tests. It grew a conducting nitride in 2 of 10 that did, and only from 450 °C. Of 28 that gave an oxide, another nitride or nothing, it wrongly grew the conductor in 11 (4 with that crowding), and nothing in 14. With O₂ or O₃ as the only co-reactant, all 12 processes of Co, Cu, Ni and W really gave oxides, but it gave the metal in 7. It was off by a mean 122 K (23% of the absolute temperature; +89 K with its sign) in 11 lowest reported temperatures of growth, most of all on the nitrides, against 79 K for guessing their median. In 11 temperatures of decomposition, many only bounds and none on Cu or Ni, it was off by 264 K (51%; +264 K), or 135 K (26%; +84 K) with graphite, against 66 K. Those figures count as 650 °C the 2 that didn't grow below that, and the 7 that didn't decompose (1 with graphite)."], "members": [{"member": "C49-TiSi₂(021)", "note": "None up to 923 K in rev-vdW-DF2, r²SCAN+rVV10, optB88-vdW and RPBE. The precursor's carbon has no sink in the model's main runs, so any that stays shuts the face, and limits the growth by assumption. A lack of deposition by the precursor alone, or a window's upper end, is therefore no sign that it's stable. In the other limit, if its carbon can also become graphite with no barrier, which may be too easy, the precursor alone first goes on depositing at 500 °C in rev-vdW-DF2. Only bare C atoms and chains become graphite, so any other fragments can jam the face, and delay that by over 100 K."}, {"member": "C54-TiSi₂(111)", "note": "None up to 923 K in rev-vdW-DF2, r²SCAN+rVV10, optB88-vdW and RPBE. The precursor's carbon has no sink in the model's main runs, so any that stays shuts the face, and limits the growth by assumption. A lack of deposition by the precursor alone, or a window's upper end, is therefore no sign that it's stable. In the other limit, if its carbon can also become graphite with no barrier, which may be too easy, the precursor alone first goes on depositing at 475 °C in rev-vdW-DF2. Only bare C atoms and chains become graphite, so any other fragments can jam the face, and delay that by over 100 K. Near or below the simulated amounts of Si*, DFT's layers rebuild the face or react, so their saturation is unsure, and a real face may go on reacting."}, {"member": "C54-TiSi₂(131)", "note": "None up to 923 K in rev-vdW-DF2, optB88-vdW and RPBE. The cycles already deposit from 623 K in rev-vdW-DF2 (solid C) and 648 K in r²SCAN+rVV10 (solid SiC), and only the favouring of that solid keeps this from counting. How much of it would form wasn't calculated. The precursor's carbon has no sink in the model's main runs, so any that stays shuts the face, and limits the growth by assumption. A lack of deposition by the precursor alone, or a window's upper end, is therefore no sign that it's stable. In the other limit, if its carbon can also become graphite with no barrier, which may be too easy, the precursor alone first goes on depositing at 375 °C in rev-vdW-DF2. Only bare C atoms and chains become graphite, so any other fragments can jam the face, and delay that by over 100 K. At 375 °C in rev-vdW-DF2; 375 °C in optB88-vdW the cycles don't settle, but swing, and their mean is given. Such swings need the model's uniform layer, and may not be real.", "r²SCAN+rVV10": 823.0}, {"member": "TiSi(210)", "note": "None up to 923 K in rev-vdW-DF2, optB88-vdW and RPBE. The cycles already deposit from 698 K in rev-vdW-DF2 (solid TiC) and 598 K in r²SCAN+rVV10 (solid SiC), and only the favouring of that solid keeps this from counting. How much of it would form wasn't calculated. Any metal from the precursor by itself grows at this compound face's rates, though it would soon cover the face, so such growth may be false. The precursor's carbon has no sink in the model's main runs, so any that stays shuts the face, and limits the growth by assumption. A lack of deposition by the precursor alone, or a window's upper end, is therefore no sign that it's stable. In the other limit, if its carbon can also become graphite with no barrier, which may be too easy, the precursor alone first goes on depositing at 325 °C in rev-vdW-DF2. Only bare C atoms and chains become graphite, so any other fragments can jam the face, and delay that by over 100 K. At 350 to 400 °C in rev-vdW-DF2; 375 to 400 °C in r²SCAN+rVV10; 375 to 400 °C in optB88-vdW the cycles don't settle, but swing, and their mean is given. Such swings need the model's uniform layer, and may not be real.", "r²SCAN+rVV10": 748.0}, {"member": "Ti₅Si₃(0001)", "note": "None up to 923 K in rev-vdW-DF2, r²SCAN+rVV10, optB88-vdW and RPBE. The precursor's carbon has no sink in the model's main runs, so any that stays shuts the face, and limits the growth by assumption. A lack of deposition by the precursor alone, or a window's upper end, is therefore no sign that it's stable. In the other limit, if its carbon can also become graphite with no barrier, which may be too easy, the precursor alone still stops up to 650 °C in rev-vdW-DF2. Other residues, or fragments that don't reach bare C, can still shut the face, so that is no sign of stability either. In rev-vdW-DF2 and optB88-vdW the equations couldn't be integrated at some temperatures up to 400 °C, which count as giving no growth. In rev-vdW-DF2 at 350 °C a dose converts or removes nearly all of the main solid in the one layer within reach, so with a deeper reach it might go on."}]}, {"quantity": "the lowest temperature at which one dose of the precursor by itself leaves a C atom a nm² in broken ligands, in K", "methods_and_checks": ["Our own mean-field simulations of thermal ALD on one face of the film, every 25 °C from 50 to 650 °C, with rate constants from plane-wave DFT: rev-vdW-DF2's structures and vibrations, and each functional's single points. Doses are 10 Pa of the precursor for 2 s and 100 Pa of each co-reactant for 10 s. optB88-vdW is close kin to rev-vdW-DF2, and RPBE has no dispersion, which can give a molecule a false barrier to landing. The model has only the film's own surface and buries free carbon only where a quantity says so, so it can miss the decomposition that ends a real window. It assumes that by-products never return, so that an uphill cycle can run, that a dose of Si or B limits itself, and that just one layer of a compound film can react in a cycle, and mixes freely. It also assumes that H and a co-reactant's own species don't crowd the precursor's, though in DFT's layers they do. Many windows rest on that, so a note gives rev-vdW-DF2's value with shared crowding where it differs. Each cycle has its own list of steps, whose choice can change a carbon-bearing precursor's growth hundreds of times, and decide whether there is any. A full layer can jam, since a step's products need their whole size in it, which can give a false lack of growth. Growth can be very sensitive to those sizes: making one residue 7% smaller cut one cycle's a hundredfold, and giving fragments that differ only in H their own sizes, in place of one, moved some onsets by over 200 K, in several functionals alike. Growth counts as the film's where it's near its composition, the precursor doesn't go on depositing with its residues, and no one foreign solid stays favoured, with over one atom a nm² of its foreign elements on the face, through all the doses (in unlimited growth, the precursor's) of the last cycle, or of most of the last ones where they swing. One usually is after some dose, so a real film may be impure. Growth doesn't count as self-limited where a longer dose of the precursor, or of a co-reactant with Al or Zn, was found to raise the deposit steeply, to several layers. All four functionals put every checked deposition from a halide, a carbonyl or RuO4 too far uphill, by about half of its enthalpy's mean size, so a lack of growth, or etching, may be false even where they agree. This model missed our pass mark against published processes (70% of each outcome right, and temperatures within 50 K, better than guessing their median and 75% in order). So did an earlier version, whose cases guided its changes. It ran at its own doses, on flat faces, and is fitted to no case, but wasn't built blind to any. Growth counted, self-limited or not, at any temperature that the paper tried, unless one foreign solid stayed favoured. The figures are rev-vdW-DF2's. Its new cases are too few for a pass. Of 6 processes that grew the metal, it grew it in 3, but all of those are just old cases with one more dose. In 6 that grew an oxide or a nitride, it grew no metal, but nothing else either. For 7 precursors, its temperatures of decomposition were a mean 219 K from the published ones (42% of the absolute temperature; +162 K with its sign), or 120 K (23%; +40 K) if their carbon can become graphite, against 85 K for guessing their median. Many of the published ones are only upper bounds, and one is disputed. On the old cases, which are no test of the changes, it grew the metal in 19 of the 24 that did (RPBE in 4, and rev-vdW-DF2 in 2 if every adsorbate crowds every other), and wrongly in 3 of the 11 that didn't. It was off by 78 K (16%; +58 K) in 18 lowest reported temperatures of growth, against 47 K for guessing, and by 267 K (50%; +255 K) in 8 of decomposition, or 126 K (24%; +37 K) with graphite, against 86 K. Temperatures outside 50 to 650 °C count as those ends, and without graphite 9 of the 15 precursors didn't decompose below 650 °C. Most of the processes that grew the metal burn the ligands of Ru, Rh or Ir, and none confirms the model's growth from a chloride, or of a silicide or an aluminide. The model also missed our pass mark on published processes for Co, Cu, Ni, Pt, W and four nitrides, with no silicide or aluminide among them. They were listed beforehand, but the model was then changed after runs on closely related cycles, and a few weren't calculated. In rev-vdW-DF2 it grew the metal in 13 of 15 that did (7 if every adsorbate crowds every other, and 4 in RPBE), though two of those were only a Cu precursor's own decomposition. The count stayed at 13 until more of nitrogen's steps were added, which made it 14, but that came after these results had been seen, so the gain is no test. It grew the metal in just 2 of 12 more that had been set aside as poorer tests. It grew a conducting nitride in 2 of 10 that did, and only from 450 °C. Of 28 that gave an oxide, another nitride or nothing, it wrongly grew the conductor in 11 (4 with that crowding), and nothing in 14. With O₂ or O₃ as the only co-reactant, all 12 processes of Co, Cu, Ni and W really gave oxides, but it gave the metal in 7. It was off by a mean 122 K (23% of the absolute temperature; +89 K with its sign) in 11 lowest reported temperatures of growth, most of all on the nitrides, against 79 K for guessing their median. In 11 temperatures of decomposition, many only bounds and none on Cu or Ni, it was off by 264 K (51%; +264 K), or 135 K (26%; +84 K) with graphite, against 66 K. Those figures count as 650 °C the 2 that didn't grow below that, and the 7 that didn't decompose (1 with graphite)."], "members": [{"member": "C49-TiSi₂(021)", "note": "None up to 923 K in RPBE. Perhaps lower in rev-vdW-DF2, r²SCAN+rVV10 and optB88-vdW. The precursor's carbon has no sink in the model's main runs, so any that stays shuts the face, and limits the growth by assumption. A lack of deposition by the precursor alone, or a window's upper end, is therefore no sign that it's stable. In the other limit, if its carbon can also become graphite with no barrier, which may be too easy, the precursor alone first goes on depositing at 500 °C in rev-vdW-DF2. Only bare C atoms and chains become graphite, so any other fragments can jam the face, and delay that by over 100 K.", "rev-vdW-DF2": 323.0, "r²SCAN+rVV10": 323.0, "optB88-vdW": 323.0}, {"member": "C54-TiSi₂(111)", "note": "None up to 923 K in RPBE. Perhaps lower in rev-vdW-DF2, r²SCAN+rVV10 and optB88-vdW. The precursor's carbon has no sink in the model's main runs, so any that stays shuts the face, and limits the growth by assumption. A lack of deposition by the precursor alone, or a window's upper end, is therefore no sign that it's stable. In the other limit, if its carbon can also become graphite with no barrier, which may be too easy, the precursor alone first goes on depositing at 475 °C in rev-vdW-DF2. Only bare C atoms and chains become graphite, so any other fragments can jam the face, and delay that by over 100 K.", "rev-vdW-DF2": 323.0, "r²SCAN+rVV10": 323.0, "optB88-vdW": 323.0}, {"member": "C54-TiSi₂(131)", "note": "Perhaps lower in rev-vdW-DF2, r²SCAN+rVV10, optB88-vdW and RPBE. The precursor's carbon has no sink in the model's main runs, so any that stays shuts the face, and limits the growth by assumption. A lack of deposition by the precursor alone, or a window's upper end, is therefore no sign that it's stable. In the other limit, if its carbon can also become graphite with no barrier, which may be too easy, the precursor alone first goes on depositing at 375 °C in rev-vdW-DF2. Only bare C atoms and chains become graphite, so any other fragments can jam the face, and delay that by over 100 K.", "rev-vdW-DF2": 323.0, "r²SCAN+rVV10": 323.0, "optB88-vdW": 323.0, "RPBE": 323.0}, {"member": "TiSi(210)", "note": "None up to 923 K in RPBE. Perhaps lower in rev-vdW-DF2. With shared crowding, 373 K. Any metal from the precursor by itself grows at this compound face's rates, though it would soon cover the face, so such growth may be false. The precursor's carbon has no sink in the model's main runs, so any that stays shuts the face, and limits the growth by assumption. A lack of deposition by the precursor alone, or a window's upper end, is therefore no sign that it's stable. In the other limit, if its carbon can also become graphite with no barrier, which may be too easy, the precursor alone first goes on depositing at 325 °C in rev-vdW-DF2. Only bare C atoms and chains become graphite, so any other fragments can jam the face, and delay that by over 100 K.", "rev-vdW-DF2": 323.0, "r²SCAN+rVV10": 373.0, "optB88-vdW": 348.0}, {"member": "Ti₅Si₃(0001)", "note": "None up to 923 K in RPBE. Perhaps lower in rev-vdW-DF2, r²SCAN+rVV10 and optB88-vdW. With shared crowding, 348 K. The precursor's carbon has no sink in the model's main runs, so any that stays shuts the face, and limits the growth by assumption. A lack of deposition by the precursor alone, or a window's upper end, is therefore no sign that it's stable. In the other limit, if its carbon can also become graphite with no barrier, which may be too easy, the precursor alone still stops up to 650 °C in rev-vdW-DF2. Other residues, or fragments that don't reach bare C, can still shut the face, so that is no sign of stability either. In rev-vdW-DF2 and optB88-vdW the equations couldn't be integrated at some temperatures up to 400 °C, which count as giving no growth.", "rev-vdW-DF2": 323.0, "r²SCAN+rVV10": 323.0, "optB88-vdW": 323.0}], "agreement": {"margin": 25.0, "all methods but RPBE": {"on_each_member's_sign": {"agree": 5, "disagree": 0}, "on_each_pair's_order": {"agree": 0, "disagree": 0, "too_close_to_tell": 10}}, "all methods": {"on_each_member's_sign": {"agree": 5, "disagree": 0}, "on_each_pair's_order": {"agree": 0, "disagree": 0, "too_close_to_tell": 10}}, "r²SCAN+rVV10 against rev-vdW-DF2": {"on_each_member's_sign": {"agree": 5, "disagree": 0}, "on_each_pair's_order": {"agree": 0, "disagree": 0, "too_close_to_tell": 10}, "mean_difference": 10.0, "mean_absolute_difference_as_percent_of_the_mean_size": 3.1, "mean_absolute_difference_in_changes_between_members_as_percent_of_their_mean_size": null}, "optB88-vdW against rev-vdW-DF2": {"on_each_member's_sign": {"agree": 5, "disagree": 0}, "on_each_pair's_order": {"agree": 0, "disagree": 0, "too_close_to_tell": 10}, "mean_difference": 5.0, "mean_absolute_difference_as_percent_of_the_mean_size": 1.5, "mean_absolute_difference_in_changes_between_members_as_percent_of_their_mean_size": null}}}, {"quantity": "the lowest temperature at which the precursor by itself goes on depositing if its carbon can also become graphite with no barrier, in K", "methods_and_checks": ["Our own mean-field simulations of thermal ALD on one face of the film, every 25 °C from 50 to 650 °C, with rate constants from plane-wave DFT: rev-vdW-DF2's structures and vibrations, and each functional's single points. Doses are 10 Pa of the precursor for 2 s and 100 Pa of each co-reactant for 10 s. optB88-vdW is close kin to rev-vdW-DF2, and RPBE has no dispersion, which can give a molecule a false barrier to landing. The model has only the film's own surface and buries free carbon only where a quantity says so, so it can miss the decomposition that ends a real window. It assumes that by-products never return, so that an uphill cycle can run, that a dose of Si or B limits itself, and that just one layer of a compound film can react in a cycle, and mixes freely. It also assumes that H and a co-reactant's own species don't crowd the precursor's, though in DFT's layers they do. Many windows rest on that, so a note gives rev-vdW-DF2's value with shared crowding where it differs. Each cycle has its own list of steps, whose choice can change a carbon-bearing precursor's growth hundreds of times, and decide whether there is any. A full layer can jam, since a step's products need their whole size in it, which can give a false lack of growth. Growth can be very sensitive to those sizes: making one residue 7% smaller cut one cycle's a hundredfold, and giving fragments that differ only in H their own sizes, in place of one, moved some onsets by over 200 K, in several functionals alike. Growth counts as the film's where it's near its composition, the precursor doesn't go on depositing with its residues, and no one foreign solid stays favoured, with over one atom a nm² of its foreign elements on the face, through all the doses (in unlimited growth, the precursor's) of the last cycle, or of most of the last ones where they swing. One usually is after some dose, so a real film may be impure. Growth doesn't count as self-limited where a longer dose of the precursor, or of a co-reactant with Al or Zn, was found to raise the deposit steeply, to several layers. All four functionals put every checked deposition from a halide, a carbonyl or RuO4 too far uphill, by about half of its enthalpy's mean size, so a lack of growth, or etching, may be false even where they agree. This model missed our pass mark against published processes (70% of each outcome right, and temperatures within 50 K, better than guessing their median and 75% in order). So did an earlier version, whose cases guided its changes. It ran at its own doses, on flat faces, and is fitted to no case, but wasn't built blind to any. Growth counted, self-limited or not, at any temperature that the paper tried, unless one foreign solid stayed favoured. The figures are rev-vdW-DF2's. Its new cases are too few for a pass. Of 6 processes that grew the metal, it grew it in 3, but all of those are just old cases with one more dose. In 6 that grew an oxide or a nitride, it grew no metal, but nothing else either. For 7 precursors, its temperatures of decomposition were a mean 219 K from the published ones (42% of the absolute temperature; +162 K with its sign), or 120 K (23%; +40 K) if their carbon can become graphite, against 85 K for guessing their median. Many of the published ones are only upper bounds, and one is disputed. On the old cases, which are no test of the changes, it grew the metal in 19 of the 24 that did (RPBE in 4, and rev-vdW-DF2 in 2 if every adsorbate crowds every other), and wrongly in 3 of the 11 that didn't. It was off by 78 K (16%; +58 K) in 18 lowest reported temperatures of growth, against 47 K for guessing, and by 267 K (50%; +255 K) in 8 of decomposition, or 126 K (24%; +37 K) with graphite, against 86 K. Temperatures outside 50 to 650 °C count as those ends, and without graphite 9 of the 15 precursors didn't decompose below 650 °C. Most of the processes that grew the metal burn the ligands of Ru, Rh or Ir, and none confirms the model's growth from a chloride, or of a silicide or an aluminide. The model also missed our pass mark on published processes for Co, Cu, Ni, Pt, W and four nitrides, with no silicide or aluminide among them. They were listed beforehand, but the model was then changed after runs on closely related cycles, and a few weren't calculated. In rev-vdW-DF2 it grew the metal in 13 of 15 that did (7 if every adsorbate crowds every other, and 4 in RPBE), though two of those were only a Cu precursor's own decomposition. The count stayed at 13 until more of nitrogen's steps were added, which made it 14, but that came after these results had been seen, so the gain is no test. It grew the metal in just 2 of 12 more that had been set aside as poorer tests. It grew a conducting nitride in 2 of 10 that did, and only from 450 °C. Of 28 that gave an oxide, another nitride or nothing, it wrongly grew the conductor in 11 (4 with that crowding), and nothing in 14. With O₂ or O₃ as the only co-reactant, all 12 processes of Co, Cu, Ni and W really gave oxides, but it gave the metal in 7. It was off by a mean 122 K (23% of the absolute temperature; +89 K with its sign) in 11 lowest reported temperatures of growth, most of all on the nitrides, against 79 K for guessing their median. In 11 temperatures of decomposition, many only bounds and none on Cu or Ni, it was off by 264 K (51%; +264 K), or 135 K (26%; +84 K) with graphite, against 66 K. Those figures count as 650 °C the 2 that didn't grow below that, and the 7 that didn't decompose (1 with graphite)."], "members": [{"member": "C49-TiSi₂(021)", "note": "No temperature can be given in RPBE. With shared crowding, none. The precursor's carbon has no sink in the model's main runs, so any that stays shuts the face, and limits the growth by assumption. A lack of deposition by the precursor alone, or a window's upper end, is therefore no sign that it's stable. In the other limit, if its carbon can also become graphite with no barrier, which may be too easy, the precursor alone first goes on depositing at 500 °C in rev-vdW-DF2. Only bare C atoms and chains become graphite, so any other fragments can jam the face, and delay that by over 100 K.", "rev-vdW-DF2": 773.0, "r²SCAN+rVV10": 798.0, "optB88-vdW": 748.0}, {"member": "C54-TiSi₂(111)", "note": "No temperature can be given in RPBE. The precursor's carbon has no sink in the model's main runs, so any that stays shuts the face, and limits the growth by assumption. A lack of deposition by the precursor alone, or a window's upper end, is therefore no sign that it's stable. In the other limit, if its carbon can also become graphite with no barrier, which may be too easy, the precursor alone first goes on depositing at 475 °C in rev-vdW-DF2. Only bare C atoms and chains become graphite, so any other fragments can jam the face, and delay that by over 100 K.", "rev-vdW-DF2": 748.0, "r²SCAN+rVV10": 748.0, "optB88-vdW": 723.0}, {"member": "C54-TiSi₂(131)", "note": "The precursor's carbon has no sink in the model's main runs, so any that stays shuts the face, and limits the growth by assumption. A lack of deposition by the precursor alone, or a window's upper end, is therefore no sign that it's stable. In the other limit, if its carbon can also become graphite with no barrier, which may be too easy, the precursor alone first goes on depositing at 375 °C in rev-vdW-DF2. Only bare C atoms and chains become graphite, so any other fragments can jam the face, and delay that by over 100 K.", "rev-vdW-DF2": 648.0, "r²SCAN+rVV10": 673.0, "optB88-vdW": 623.0, "RPBE": 773.0}, {"member": "TiSi(210)", "note": "No temperature can be given in RPBE. Any metal from the precursor by itself grows at this compound face's rates, though it would soon cover the face, so such growth may be false. The precursor's carbon has no sink in the model's main runs, so any that stays shuts the face, and limits the growth by assumption. A lack of deposition by the precursor alone, or a window's upper end, is therefore no sign that it's stable. In the other limit, if its carbon can also become graphite with no barrier, which may be too easy, the precursor alone first goes on depositing at 325 °C in rev-vdW-DF2. Only bare C atoms and chains become graphite, so any other fragments can jam the face, and delay that by over 100 K.", "rev-vdW-DF2": 598.0, "r²SCAN+rVV10": 623.0, "optB88-vdW": 598.0}, {"member": "Ti₅Si₃(0001)", "note": "No temperature can be given in rev-vdW-DF2, r²SCAN+rVV10, optB88-vdW and RPBE. The precursor's carbon has no sink in the model's main runs, so any that stays shuts the face, and limits the growth by assumption. A lack of deposition by the precursor alone, or a window's upper end, is therefore no sign that it's stable. In the other limit, if its carbon can also become graphite with no barrier, which may be too easy, the precursor alone still stops up to 650 °C in rev-vdW-DF2. Other residues, or fragments that don't reach bare C, can still shut the face, so that is no sign of stability either. In rev-vdW-DF2 and optB88-vdW the equations couldn't be integrated at some temperatures up to 400 °C, which count as giving no growth."}], "agreement": {"margin": 25.0, "all methods but RPBE": {"on_each_member's_sign": {"agree": 4, "disagree": 0}, "on_each_pair's_order": {"agree": 4, "disagree": 0, "too_close_to_tell": 2}}, "all methods": {"on_each_member's_sign": {"agree": 4, "disagree": 0}, "on_each_pair's_order": {"agree": 4, "disagree": 0, "too_close_to_tell": 2}}, "r²SCAN+rVV10 against rev-vdW-DF2": {"on_each_member's_sign": {"agree": 4, "disagree": 0}, "on_each_pair's_order": {"agree": 5, "disagree": 0, "too_close_to_tell": 1}, "mean_difference": 18.8, "mean_absolute_difference_as_percent_of_the_mean_size": 2.7, "mean_absolute_difference_in_changes_between_members_as_percent_of_their_mean_size": 12.0}, "optB88-vdW against rev-vdW-DF2": {"on_each_member's_sign": {"agree": 4, "disagree": 0}, "on_each_pair's_order": {"agree": 4, "disagree": 0, "too_close_to_tell": 2}, "mean_difference": -18.8, "mean_absolute_difference_as_percent_of_the_mean_size": 2.7, "mean_absolute_difference_in_changes_between_members_as_percent_of_their_mean_size": 12.0}}}, {"quantity": "the width of the film's window of self-limited growth up to 400 °C, in K (25 for each temperature in it)", "methods_and_checks": ["Our own mean-field simulations of thermal ALD on one face of the film, every 25 °C from 50 to 650 °C, with rate constants from plane-wave DFT: rev-vdW-DF2's structures and vibrations, and each functional's single points. Doses are 10 Pa of the precursor for 2 s and 100 Pa of each co-reactant for 10 s. optB88-vdW is close kin to rev-vdW-DF2, and RPBE has no dispersion, which can give a molecule a false barrier to landing. The model has only the film's own surface and buries free carbon only where a quantity says so, so it can miss the decomposition that ends a real window. It assumes that by-products never return, so that an uphill cycle can run, that a dose of Si or B limits itself, and that just one layer of a compound film can react in a cycle, and mixes freely. It also assumes that H and a co-reactant's own species don't crowd the precursor's, though in DFT's layers they do. Many windows rest on that, so a note gives rev-vdW-DF2's value with shared crowding where it differs. Each cycle has its own list of steps, whose choice can change a carbon-bearing precursor's growth hundreds of times, and decide whether there is any. A full layer can jam, since a step's products need their whole size in it, which can give a false lack of growth. Growth can be very sensitive to those sizes: making one residue 7% smaller cut one cycle's a hundredfold, and giving fragments that differ only in H their own sizes, in place of one, moved some onsets by over 200 K, in several functionals alike. Growth counts as the film's where it's near its composition, the precursor doesn't go on depositing with its residues, and no one foreign solid stays favoured, with over one atom a nm² of its foreign elements on the face, through all the doses (in unlimited growth, the precursor's) of the last cycle, or of most of the last ones where they swing. One usually is after some dose, so a real film may be impure. Growth doesn't count as self-limited where a longer dose of the precursor, or of a co-reactant with Al or Zn, was found to raise the deposit steeply, to several layers. All four functionals put every checked deposition from a halide, a carbonyl or RuO4 too far uphill, by about half of its enthalpy's mean size, so a lack of growth, or etching, may be false even where they agree. This model missed our pass mark against published processes (70% of each outcome right, and temperatures within 50 K, better than guessing their median and 75% in order). So did an earlier version, whose cases guided its changes. It ran at its own doses, on flat faces, and is fitted to no case, but wasn't built blind to any. Growth counted, self-limited or not, at any temperature that the paper tried, unless one foreign solid stayed favoured. The figures are rev-vdW-DF2's. Its new cases are too few for a pass. Of 6 processes that grew the metal, it grew it in 3, but all of those are just old cases with one more dose. In 6 that grew an oxide or a nitride, it grew no metal, but nothing else either. For 7 precursors, its temperatures of decomposition were a mean 219 K from the published ones (42% of the absolute temperature; +162 K with its sign), or 120 K (23%; +40 K) if their carbon can become graphite, against 85 K for guessing their median. Many of the published ones are only upper bounds, and one is disputed. On the old cases, which are no test of the changes, it grew the metal in 19 of the 24 that did (RPBE in 4, and rev-vdW-DF2 in 2 if every adsorbate crowds every other), and wrongly in 3 of the 11 that didn't. It was off by 78 K (16%; +58 K) in 18 lowest reported temperatures of growth, against 47 K for guessing, and by 267 K (50%; +255 K) in 8 of decomposition, or 126 K (24%; +37 K) with graphite, against 86 K. Temperatures outside 50 to 650 °C count as those ends, and without graphite 9 of the 15 precursors didn't decompose below 650 °C. Most of the processes that grew the metal burn the ligands of Ru, Rh or Ir, and none confirms the model's growth from a chloride, or of a silicide or an aluminide. The model also missed our pass mark on published processes for Co, Cu, Ni, Pt, W and four nitrides, with no silicide or aluminide among them. They were listed beforehand, but the model was then changed after runs on closely related cycles, and a few weren't calculated. In rev-vdW-DF2 it grew the metal in 13 of 15 that did (7 if every adsorbate crowds every other, and 4 in RPBE), though two of those were only a Cu precursor's own decomposition. The count stayed at 13 until more of nitrogen's steps were added, which made it 14, but that came after these results had been seen, so the gain is no test. It grew the metal in just 2 of 12 more that had been set aside as poorer tests. It grew a conducting nitride in 2 of 10 that did, and only from 450 °C. Of 28 that gave an oxide, another nitride or nothing, it wrongly grew the conductor in 11 (4 with that crowding), and nothing in 14. With O₂ or O₃ as the only co-reactant, all 12 processes of Co, Cu, Ni and W really gave oxides, but it gave the metal in 7. It was off by a mean 122 K (23% of the absolute temperature; +89 K with its sign) in 11 lowest reported temperatures of growth, most of all on the nitrides, against 79 K for guessing their median. In 11 temperatures of decomposition, many only bounds and none on Cu or Ni, it was off by 264 K (51%; +264 K), or 135 K (26%; +84 K) with graphite, against 66 K. Those figures count as 650 °C the 2 that didn't grow below that, and the 7 that didn't decompose (1 with graphite)."], "members": [{"member": "C49-TiSi₂(021)", "note": "The precursor's carbon has no sink in the model's main runs, so any that stays shuts the face, and limits the growth by assumption. A lack of deposition by the precursor alone, or a window's upper end, is therefore no sign that it's stable. In the other limit, if its carbon can also become graphite with no barrier, which may be too easy, the precursor alone first goes on depositing at 500 °C in rev-vdW-DF2. Only bare C atoms and chains become graphite, so any other fragments can jam the face, and delay that by over 100 K.", "rev-vdW-DF2": 0.0, "r²SCAN+rVV10": 0.0, "optB88-vdW": 0.0, "RPBE": 0.0}, {"member": "C54-TiSi₂(111)", "note": "The precursor's carbon has no sink in the model's main runs, so any that stays shuts the face, and limits the growth by assumption. A lack of deposition by the precursor alone, or a window's upper end, is therefore no sign that it's stable. In the other limit, if its carbon can also become graphite with no barrier, which may be too easy, the precursor alone first goes on depositing at 475 °C in rev-vdW-DF2. Only bare C atoms and chains become graphite, so any other fragments can jam the face, and delay that by over 100 K. Near or below the simulated amounts of Si*, DFT's layers rebuild the face or react, so their saturation is unsure, and a real face may go on reacting.", "rev-vdW-DF2": 0.0, "r²SCAN+rVV10": 0.0, "optB88-vdW": 0.0, "RPBE": 0.0}, {"member": "C54-TiSi₂(131)", "note": "The precursor's carbon has no sink in the model's main runs, so any that stays shuts the face, and limits the growth by assumption. A lack of deposition by the precursor alone, or a window's upper end, is therefore no sign that it's stable. In the other limit, if its carbon can also become graphite with no barrier, which may be too easy, the precursor alone first goes on depositing at 375 °C in rev-vdW-DF2. Only bare C atoms and chains become graphite, so any other fragments can jam the face, and delay that by over 100 K. At 375 °C in rev-vdW-DF2; 375 °C in optB88-vdW the cycles don't settle, but swing, and their mean is given. Such swings need the model's uniform layer, and may not be real.", "rev-vdW-DF2": 0.0, "r²SCAN+rVV10": 0.0, "optB88-vdW": 0.0, "RPBE": 0.0}, {"member": "TiSi(210)", "note": "Any metal from the precursor by itself grows at this compound face's rates, though it would soon cover the face, so such growth may be false. The precursor's carbon has no sink in the model's main runs, so any that stays shuts the face, and limits the growth by assumption. A lack of deposition by the precursor alone, or a window's upper end, is therefore no sign that it's stable. In the other limit, if its carbon can also become graphite with no barrier, which may be too easy, the precursor alone first goes on depositing at 325 °C in rev-vdW-DF2. Only bare C atoms and chains become graphite, so any other fragments can jam the face, and delay that by over 100 K. At 350 to 400 °C in rev-vdW-DF2; 375 to 400 °C in r²SCAN+rVV10; 375 to 400 °C in optB88-vdW the cycles don't settle, but swing, and their mean is given. Such swings need the model's uniform layer, and may not be real.", "rev-vdW-DF2": 0.0, "r²SCAN+rVV10": 0.0, "optB88-vdW": 0.0, "RPBE": 0.0}, {"member": "Ti₅Si₃(0001)", "note": "The precursor's carbon has no sink in the model's main runs, so any that stays shuts the face, and limits the growth by assumption. A lack of deposition by the precursor alone, or a window's upper end, is therefore no sign that it's stable. In the other limit, if its carbon can also become graphite with no barrier, which may be too easy, the precursor alone still stops up to 650 °C in rev-vdW-DF2. Other residues, or fragments that don't reach bare C, can still shut the face, so that is no sign of stability either. In rev-vdW-DF2 and optB88-vdW the equations couldn't be integrated at some temperatures up to 400 °C, which count as giving no growth. In rev-vdW-DF2 at 350 °C a dose converts or removes nearly all of the main solid in the one layer within reach, so with a deeper reach it might go on.", "rev-vdW-DF2": 0.0, "r²SCAN+rVV10": 0.0, "optB88-vdW": 0.0, "RPBE": 0.0}], "agreement": {"margin": 25.0, "all methods but RPBE": {"on_each_member's_sign": {"agree": 0, "disagree": 0, "too_close_to_tell": 5}, "on_each_pair's_order": {"agree": 0, "disagree": 0, "too_close_to_tell": 10}}, "all methods": {"on_each_member's_sign": {"agree": 0, "disagree": 0, "too_close_to_tell": 5}, "on_each_pair's_order": {"agree": 0, "disagree": 0, "too_close_to_tell": 10}}, "r²SCAN+rVV10 against rev-vdW-DF2": {"on_each_member's_sign": {"agree": 0, "disagree": 0, "too_close_to_tell": 5}, "on_each_pair's_order": {"agree": 0, "disagree": 0, "too_close_to_tell": 10}, "mean_difference": 0.0, "mean_absolute_difference_as_percent_of_the_mean_size": null, "mean_absolute_difference_in_changes_between_members_as_percent_of_their_mean_size": null}, "optB88-vdW against rev-vdW-DF2": {"on_each_member's_sign": {"agree": 0, "disagree": 0, "too_close_to_tell": 5}, "on_each_pair's_order": {"agree": 0, "disagree": 0, "too_close_to_tell": 10}, "mean_difference": 0.0, "mean_absolute_difference_as_percent_of_the_mean_size": null, "mean_absolute_difference_in_changes_between_members_as_percent_of_their_mean_size": null}, "RPBE against rev-vdW-DF2": {"on_each_member's_sign": {"agree": 0, "disagree": 0, "too_close_to_tell": 5}, "on_each_pair's_order": {"agree": 0, "disagree": 0, "too_close_to_tell": 10}, "mean_difference": 0.0, "mean_absolute_difference_as_percent_of_the_mean_size": null, "mean_absolute_difference_in_changes_between_members_as_percent_of_their_mean_size": null}}}]}